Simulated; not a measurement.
{"material": "Pmmn Ag₃Sn(100) on F-43m AlP(110)", "family": "metals on semiconductors and insulators", "design": {"substrate": "AlP", "film": "Ag3Sn", "fit": 1}, "method": "One abrupt interface between two stoichiometric slabs in vacuum, at 0 K, with the film strained to the substrate. Indices are on the axes of each space group's standard setting. Each crystal was relaxed beforehand in r²SCAN+rVV10 in VASP. The learned potential PET-MAD ranked its faces and endings, and with D3 chose the arrangement, and but for magnetic metals and some other magnets set the film's thinning and inner displacements and each slab's far face, which DFT holds as they are. r²SCAN+rVV10 in our DFT code (PAW, 480 eV, dipole correction) relaxed up to 6 Å on each side of the interface, and the same atoms of each slab alone, for up to three pairs of endings. The values are those of the pair with the highest work of separation less the cost of its two cuts, which is the potential's less what the bare slabs gain in DFT. Band edges are those of the unstrained bulk crystals in HSE06, plus any spin–orbit shift from r²SCAN in VASP, lined up by the atoms' potentials in each slab's middle, and followed to the interface along any field there.", "check_against_measurements": {"summary": "The barriers were compared with published measurements on 249 pairs, whatever face was measured and with a pair's two barriers related by its measured gap, and were 0.45 eV off for electrons and 0.53 for holes (root mean square), with the largest misses on wide gaps. Their differences between two substrates under one metal beat predicting none, though for electrons only narrowly without the gaps of over 5 eV, but those between two metals on one substrate didn't: they were 0.44 eV off against 0.38, though 70% of those measured at 0.2 eV or more had the right sign. The works were compared with those of 62 pairs, mostly from liquid drops on ceramics or glass and then raised by 28% (the median by which the solid metals' calculated surface energies exceed their liquids' measured surface tensions), and were 0.76 J/m² too high on average, most of all on nitrides, SiC and diamond, and their differences were worse than predicting none (1.04 against 0.54 J/m²). The dipole is unchecked. Where two metals' barriers were calculated to differ by 0.65 eV or more, the measured difference was typically a third of that, so a ranking of metals is the calculation's, and may not hold in real contacts. The 25 electron barriers that were calculated at 0.6 eV or less, with 1.5 eV or more for holes, were 0.5 eV too low on average. About a fifth of the library was added after this comparison: most of its magnets, ordered alloys and semimetals, every crystal of over 24 atoms, and those with Pr, Nd or a noble gas. Eleven electron barriers with those metals, seven of them Cr's, were then 0.77 eV off, or 0.43 without Cr on BN, which was 2.2 eV too low. Three more were stopped unfinished.", "properties": {"electron barrier": {"bar": "missed, with an error in a change of substrate of 0.63 eV, against a bar of 0.40 and 1.31 for predicting no change", "least_change_taken_as_resolved": "0.65 eV"}, "hole barrier": {"bar": "missed, with an error in a change of substrate of 0.80 eV, against a bar of 0.40 and 1.71 for predicting no change", "least_change_taken_as_resolved": "0.8 eV"}}, "failed": {"a barrier's change between two metals on one substrate": "an error of 0.44 eV, against a bar of 0.40 and 0.38 for predicting no change", "work of separation": "an error in a change of 1.04 J/m², against a bar of 0.45 and 0.54 for predicting no change"}}, "warnings": ["Nothing tests how far the two crystals would react in time, or whether this interface could be grown. Other faces, endings or oxygen contents can give very different values."], "caution": "Some of these results are doubtful; see the notes after them.", "substrate": {"formula": "AlP", "space_group": "F-43m", "lattice_lengths_A": [5.464, 5.464, 5.464], "face": "(110)", "cells_in_the_ending": 1, "outer_planes_before_relaxing": "AlP, AlP at 1.9 Å", "on_the_relaxed_bare_face": "each element's outermost atom lies at a depth of 0.0 Å for P and 0.6 Å for Al", "hse06_gap_eV": 2.27, "r2scan_rvv10_gap_without_spin_orbit_coupling_eV": 1.86, "spin_orbit_coupling_included": false, "bare_ionisation_energy_eV": 6.29, "bare_electron_affinity_eV": 4.02}, "film": {"formula": "Ag3Sn", "space_group": "Pmmn", "lattice_lengths_A": [4.764, 6.022, 5.165], "face": "(100)", "cells_in_the_ending": 1, "outer_planes_before_relaxing": "Ag₃Sn, Ag₃Sn at 2.4 Å", "on_the_relaxed_bare_face": "each element's outermost atom lies at a depth of 0.0 Å for Sn and 0.1 Å for Ag", "note": "The lattice lengths are the unstrained crystal's, and the bare levels the strained film's.", "bare_work_function_eV": 4.55}, "fit": "5 cells of Ag₃Sn(100) on 7 of AlP(110), with [012] along [1-1-4], in 147.8 Å² and 240 atoms; the film is strained by −1.4% and −3.7% in the plane and +3.3% along its normal", "values": {"electron_barrier_eV": 0.87, "hole_barrier_eV": 1.4, "work_of_separation_J_per_m2": 0.89, "shortest_distance_across_A": 2.49, "interface_dipole_eV": -0.33}, "standard_errors": {}, "definitions": {"electron_barrier_eV": "The substrate's conduction edge less the Fermi level.", "hole_barrier_eV": "The Fermi level less the substrate's valence edge.", "work_of_separation_J_per_m2": "The energy to part the interface into two relaxed slabs, with the film still strained.", "shortest_distance_across_A": "The shortest distance between an atom of the substrate and one of the film.", "interface_dipole_eV": "How far joining raises the film's levels against the substrate's, from where a common vacuum level puts them."}, "search": ["the learned potential PET-MAD, with D3's dispersion, relaxed 32 placings, and has a work of separation of 0.98 J/m² for this one", "AlP ends, before relaxing and in one cell of its face, in AlP, AlP at 1.9 Å", "Ag₃Sn ends, before relaxing and in one cell of its face, in Ag₃Sn, Ag₃Sn at 2.4 Å"], "other_endings": [], "bonding": "shortest distance across 2.49 Å (Ag–P, the film's atom first); contacts within 1.17 times their covalent radii and 0.7 Å of both atoms' shortest: Ag–P 6.8 per nm² at 2.49–2.76 Å, Ag–Al 6.8 per nm² at 2.66–3.03 Å, Sn–Al 2.0 per nm² at 2.73–2.93 Å", "structure": {"cell_A": [[3.863, 10.927, 0.0], [-11.59, 5.464, 0.0], [0.0, 0.0, 43.2]], "symbols": "Al P Al P Al P Al P Al P Al P Al P Al P Al P Al P Al P Al P Al P Al P Al P Al P Al P Al P Al P Al P Al P Al P Al P Al P Al P Al P Al P Al P Al P Al P Al P Al P Al P Al P Al P Al P Al P Al P Al P Al P Al P Al P Al P Al P Al P Al P Al P Al P Al P Al P Al P Al P Al P Al P Al P Al P Al P Al P Al P Al P Al P Al P Al P Al P Al P Al P Al P Al P Al P Al P Ag Ag Ag Sn Ag Ag Ag Sn Ag Ag Ag Sn Ag Ag Ag Sn Ag Ag Ag Sn Ag Ag Ag Sn Ag Ag Ag Sn Ag Ag Ag Sn Ag Ag Ag Sn Ag Ag Ag Sn Ag Ag Ag Sn Ag Ag Ag Sn Ag Ag Ag Sn Ag Ag Ag Sn Ag Ag Ag Sn Ag Ag Ag Sn Ag Ag Ag Sn Ag Ag Ag Sn Ag Ag Ag Sn Ag Ag Ag Sn Ag Ag Ag Sn Ag Ag Ag Sn Ag Ag Ag Sn Ag Ag Ag Sn Ag Ag Ag Sn", "substrate_atoms": 140, "positions_from_the_learned_potential_A": [[-5.8, 7.79, 7.22], [-7.73, 6.69, 6.61], [-7.73, 5.47, 8.63], [-5.8, 9.56, 8.73], [-5.79, 8.18, 10.66], [-7.73, 6.81, 10.63], [-7.73, 5.46, 12.57], [-5.8, 9.56, 12.57], [-5.8, 8.2, 14.5], [-7.73, 6.83, 14.5], [-7.73, 5.46, 16.44], [-5.8, 9.56, 16.44], [-5.8, 8.2, 18.37], [-7.73, 6.83, 18.37], [-7.73, 5.45, 20.27], [-5.79, 9.57, 20.29], [-5.8, 8.18, 22.18], [-7.72, 6.84, 22.18], [-7.72, 5.35, 23.98], [-5.85, 9.49, 24.12], [-5.8, 13.25, 7.22], [-7.73, 12.15, 6.61], [-7.73, 10.93, 8.63], [-5.8, 15.03, 8.73], [-5.79, 13.64, 10.66], [-7.73, 12.27, 10.63], [-7.73, 10.93, 12.57], [-5.8, 15.02, 12.57], [-5.8, 13.66, 14.5], [-7.73, 12.29, 14.5], [-7.73, 10.93, 16.44], [-5.8, 15.02, 16.44], [-5.8, 13.66, 18.37], [-7.73, 12.29, 18.37], [-7.73, 10.92, 20.27], [-5.8, 15.02, 20.29], [-5.82, 13.62, 22.19], [-7.75, 12.28, 22.2], [-7.75, 10.87, 24.08], [-5.76, 14.9, 24.14], [-1.94, 7.79, 7.22], [-3.87, 6.69, 6.61], [-3.86, 5.47, 8.63], [-1.93, 9.56, 8.73], [-1.93, 8.18, 10.66], [-3.86, 6.81, 10.63], [-3.86, 5.46, 12.57], [-1.93, 9.56, 12.57], [-1.93, 8.2, 14.5], [-3.86, 6.83, 14.5], [-3.86, 5.46, 16.44], [-1.93, 9.56, 16.44], [-1.93, 8.2, 18.37], [-3.86, 6.83, 18.37], [-3.86, 5.46, 20.29], [-1.92, 9.56, 20.3], [-1.94, 8.21, 22.24], [-3.86, 6.85, 22.22], [-3.82, 5.4, 24.06], [-1.97, 9.56, 24.17], [-1.94, 13.25, 7.22], [-3.87, 12.15, 6.61], [-3.86, 10.93, 8.63], [-5.8, 4.1, 8.73], [-1.93, 13.64, 10.66], [-3.86, 12.27, 10.63], [-3.86, 10.93, 12.57], [-5.8, 4.1, 12.57], [-1.93, 13.66, 14.5], [-3.86, 12.29, 14.5], [-3.86, 10.93, 16.44], [-5.8, 4.1, 16.44], [-1.93, 13.66, 18.37], [-3.86, 12.29, 18.37], [-3.85, 10.93, 20.29], [-5.8, 4.1, 20.3], [-5.79, 2.73, 22.22], [-3.87, 12.3, 22.23], [-3.94, 10.94, 24.17], [-5.76, 4.06, 24.16], [-9.66, 7.79, 7.22], [-0.0, 1.22, 6.61], [-0.0, 0.0, 8.63], [-9.66, 9.56, 8.73], [-9.66, 8.18, 10.66], [0.0, 1.34, 10.63], [0.0, 0.0, 12.57], [-9.66, 9.56, 12.57], [-9.66, 8.2, 14.5], [-0.0, 1.37, 14.5], [0.0, 0.0, 16.44], [-9.66, 9.56, 16.44], [-9.66, 8.2, 18.37], [-0.0, 1.37, 18.37], [3.86, 10.92, 20.29], [-9.67, 9.57, 20.29], [-9.65, 8.18, 22.19], [0.02, 1.36, 22.23], [-7.7, 16.35, 24.14], [-9.67, 9.47, 24.16], [1.93, 7.79, 7.22], [-0.0, 6.69, 6.61], [-0.0, 5.47, 8.63], [1.93, 9.56, 8.73], [1.93, 8.18, 10.66], [0.0, 6.81, 10.63], [-0.0, 5.46, 12.57], [1.93, 9.56, 12.57], [1.93, 8.2, 14.5], [-0.0, 6.83, 14.5], [-0.0, 5.46, 16.44], [1.93, 9.56, 16.44], [1.93, 8.2, 18.37], [-0.0, 6.83, 18.37], [-0.0, 5.48, 20.3], [1.93, 9.56, 20.3], [1.92, 8.18, 22.23], [-0.01, 6.84, 22.26], [-0.01, 5.44, 24.15], [1.94, 9.55, 24.11], [-1.94, 2.33, 7.22], [-0.0, 12.15, 6.61], [-0.0, 10.93, 8.63], [-1.93, 4.1, 8.73], [-1.93, 2.72, 10.66], [0.0, 12.27, 10.63], [-0.0, 10.93, 12.57], [-1.93, 4.1, 12.57], [-1.93, 2.73, 14.5], [-0.0, 12.29, 14.5], [-0.0, 10.93, 16.44], [-1.93, 4.1, 16.44], [-1.93, 2.73, 18.37], [-0.0, 12.29, 18.37], [0.01, 10.92, 20.28], [-1.92, 4.1, 20.3], [-1.91, 2.71, 22.21], [0.0, 12.32, 22.19], [-0.0, 10.83, 23.99], [-1.93, 4.03, 24.15], [-1.95, 6.06, 36.37], [-4.82, 5.53, 36.33], [-2.89, 3.33, 36.34], [-0.01, 3.88, 36.59], [-2.56, 1.69, 33.91], [-3.53, 6.65, 33.92], [-1.56, 4.41, 33.93], [-4.46, 3.9, 33.89], [-1.93, 6.07, 31.43], [-4.8, 5.53, 31.43], [-2.87, 3.35, 31.43], [0.0, 3.89, 31.43], [-2.48, 1.72, 28.93], [-3.48, 6.64, 29.03], [-1.62, 4.45, 29.04], [-4.47, 3.87, 28.93], [-1.91, 6.08, 26.33], [-4.78, 5.64, 26.58], [-2.86, 3.39, 26.49], [-0.0, 3.82, 26.75], [-5.81, 10.43, 36.37], [-8.69, 9.9, 36.33], [-6.75, 7.7, 36.34], [-3.87, 8.25, 36.59], [-6.42, 6.06, 33.91], [-7.4, 11.02, 33.92], [-5.43, 8.78, 33.93], [-8.33, 8.27, 33.89], [-5.8, 10.44, 31.43], [-8.67, 9.9, 31.43], [-6.74, 7.73, 31.43], [-3.86, 8.26, 31.43], [-6.3, 6.1, 29.05], [-7.4, 10.97, 28.95], [-5.46, 8.79, 28.94], [-8.31, 8.15, 28.86], [-5.73, 10.54, 26.6], [-8.68, 9.83, 26.64], [-6.66, 7.85, 26.0], [-3.78, 8.23, 26.45], [1.92, 9.34, 36.37], [-0.96, 8.81, 36.33], [0.98, 6.61, 36.34], [-7.74, 12.62, 36.59], [1.3, 4.97, 33.91], [0.33, 9.92, 33.92], [2.3, 7.69, 33.93], [-0.6, 7.18, 33.89], [1.93, 9.34, 31.43], [-0.94, 8.81, 31.43], [0.99, 6.63, 31.43], [-7.72, 12.63, 31.43], [1.35, 4.96, 29.07], [0.29, 9.92, 28.89], [2.25, 7.65, 28.95], [-0.63, 7.2, 28.94], [1.92, 9.27, 26.59], [-0.95, 8.82, 26.42], [0.88, 6.56, 26.49], [-7.8, 12.59, 26.39], [-5.81, 2.78, 36.37], [-4.82, 13.18, 36.33], [-2.89, 10.98, 36.34], [-0.01, 11.53, 36.59], [-2.56, 9.34, 33.91], [-3.53, 14.29, 33.92], [-1.56, 12.06, 33.93], [-4.46, 11.55, 33.89], [-5.8, 2.79, 31.43], [-4.8, 13.18, 31.43], [-2.87, 11.0, 31.43], [0.0, 11.54, 31.43], [-2.56, 9.39, 28.95], [-3.57, 14.27, 28.85], [-1.61, 12.11, 28.97], [-4.5, 11.57, 29.03], [-5.91, 2.94, 26.39], [-4.87, 13.2, 25.92], [-2.96, 11.21, 26.61], [-0.02, 11.7, 26.57], [-9.67, 7.16, 36.37], [-0.96, 1.16, 36.33], [-6.75, 15.35, 36.34], [-7.74, 4.97, 36.59], [-6.42, 13.71, 33.91], [0.33, 2.27, 33.92], [-9.29, 5.5, 33.93], [3.26, 10.45, 33.89], [-9.66, 7.16, 31.43], [-0.94, 1.16, 31.43], [-6.74, 15.37, 31.43], [-7.72, 4.98, 31.43], [-6.41, 13.67, 28.84], [0.36, 2.21, 29.09], [-9.38, 5.48, 29.06], [3.22, 10.41, 28.99], [-9.76, 7.27, 25.73], [-0.86, 1.13, 26.47], [-6.7, 15.44, 26.59], [-7.78, 5.39, 26.77]], "relaxed_positions_A": [[-5.8, 7.79, 7.22], [-7.73, 6.69, 6.61], [-7.73, 5.47, 8.63], [-5.8, 9.56, 8.73], [-5.79, 8.18, 10.66], [-7.73, 6.81, 10.63], [-7.73, 5.46, 12.57], [-5.8, 9.56, 12.57], [-5.8, 8.2, 14.5], [-7.73, 6.83, 14.5], [-7.73, 5.46, 16.44], [-5.8, 9.56, 16.44], [-5.8, 8.2, 18.37], [-7.73, 6.83, 18.37], [-7.74, 5.44, 20.27], [-5.79, 9.58, 20.28], [-5.81, 8.2, 22.19], [-7.73, 6.85, 22.17], [-7.74, 5.39, 23.98], [-5.88, 9.5, 24.14], [-5.8, 13.25, 7.22], [-7.73, 12.15, 6.61], [-7.73, 10.93, 8.63], [-5.8, 15.03, 8.73], [-5.79, 13.64, 10.66], [-7.73, 12.27, 10.63], [-7.73, 10.93, 12.57], [-5.8, 15.02, 12.57], [-5.8, 13.66, 14.5], [-7.73, 12.29, 14.5], [-7.73, 10.93, 16.44], [-5.8, 15.02, 16.44], [-5.8, 13.66, 18.37], [-7.73, 12.29, 18.37], [-7.74, 10.92, 20.3], [-5.81, 15.02, 20.3], [-5.82, 13.62, 22.21], [-7.76, 12.28, 22.23], [-7.78, 10.88, 24.13], [-5.77, 14.95, 24.13], [-1.94, 7.79, 7.22], [-3.87, 6.69, 6.61], [-3.86, 5.47, 8.63], [-1.93, 9.56, 8.73], [-1.93, 8.18, 10.66], [-3.86, 6.81, 10.63], [-3.86, 5.46, 12.57], [-1.93, 9.56, 12.57], [-1.93, 8.2, 14.5], [-3.86, 6.83, 14.5], [-3.86, 5.46, 16.44], [-1.93, 9.56, 16.44], [-1.93, 8.2, 18.37], [-3.86, 6.83, 18.37], [-3.87, 5.46, 20.3], [-1.93, 9.55, 20.31], [-1.93, 8.21, 22.27], [-3.87, 6.87, 22.22], [-3.86, 5.43, 24.06], [-1.98, 9.59, 24.18], [-1.94, 13.25, 7.22], [-3.87, 12.15, 6.61], [-3.86, 10.93, 8.63], [-5.8, 4.1, 8.73], [-1.93, 13.64, 10.66], [-3.86, 12.27, 10.63], [-3.86, 10.93, 12.57], [-5.8, 4.1, 12.57], [-1.93, 13.66, 14.5], [-3.86, 12.29, 14.5], [-3.86, 10.93, 16.44], [-5.8, 4.1, 16.44], [-1.93, 13.66, 18.37], [-3.86, 12.29, 18.37], [-3.85, 10.93, 20.31], [-5.8, 4.09, 20.3], [-5.81, 2.72, 22.24], [-3.88, 12.28, 22.26], [-3.96, 10.95, 24.23], [-5.79, 4.1, 24.17], [-9.66, 7.79, 7.22], [-0.0, 1.22, 6.61], [-0.0, 0.0, 8.63], [-9.66, 9.56, 8.73], [-9.66, 8.18, 10.66], [0.0, 1.34, 10.63], [0.0, 0.0, 12.57], [-9.66, 9.56, 12.57], [-9.66, 8.2, 14.5], [0.0, 1.37, 14.5], [0.0, 0.0, 16.44], [-9.66, 9.56, 16.44], [-9.66, 8.2, 18.37], [0.0, 1.37, 18.37], [3.85, 10.92, 20.31], [-9.67, 9.58, 20.28], [-9.66, 8.19, 22.19], [0.01, 1.37, 22.24], [-7.7, 16.39, 24.18], [-9.68, 9.47, 24.16], [1.93, 7.79, 7.22], [-0.0, 6.69, 6.61], [-0.0, 5.47, 8.63], [1.93, 9.56, 8.73], [1.93, 8.18, 10.66], [0.0, 6.81, 10.63], [0.0, 5.46, 12.57], [1.93, 9.56, 12.57], [1.93, 8.2, 14.5], [0.0, 6.83, 14.5], [0.0, 5.46, 16.44], [1.93, 9.56, 16.44], [1.93, 8.2, 18.37], [0.0, 6.83, 18.37], [-0.01, 5.48, 20.32], [1.92, 9.55, 20.3], [1.92, 8.19, 22.24], [-0.01, 6.83, 22.29], [-0.03, 5.43, 24.2], [1.94, 9.61, 24.09], [-1.94, 2.33, 7.22], [-0.0, 12.15, 6.61], [-0.0, 10.93, 8.63], [-1.93, 4.1, 8.73], [-1.93, 2.72, 10.66], [0.0, 12.27, 10.63], [0.0, 10.93, 12.57], [-1.93, 4.1, 12.57], [-1.93, 2.73, 14.5], [0.0, 12.29, 14.5], [0.0, 10.93, 16.44], [-1.93, 4.1, 16.44], [-1.93, 2.73, 18.37], [0.0, 12.29, 18.37], [-0.0, 10.92, 20.29], [-1.93, 4.1, 20.31], [-1.93, 2.72, 22.24], [-0.01, 12.33, 22.2], [-0.02, 10.86, 24.02], [-1.98, 4.06, 24.18], [-1.93, 6.07, 36.39], [-4.8, 5.54, 36.35], [-2.87, 3.34, 36.36], [0.01, 3.89, 36.61], [-2.54, 1.7, 33.93], [-3.51, 6.66, 33.94], [-1.54, 4.42, 33.95], [-4.44, 3.91, 33.91], [-1.91, 6.08, 31.45], [-4.78, 5.54, 31.45], [-2.85, 3.37, 31.45], [0.03, 3.9, 31.45], [-2.46, 1.72, 28.96], [-3.48, 6.65, 29.08], [-1.62, 4.46, 29.04], [-4.45, 3.88, 28.98], [-1.89, 6.08, 26.39], [-4.74, 5.63, 26.64], [-2.79, 3.34, 26.52], [0.04, 3.82, 26.82], [-5.79, 10.44, 36.39], [-8.67, 9.91, 36.35], [-6.73, 7.71, 36.36], [-3.85, 8.26, 36.61], [-6.4, 6.07, 33.93], [-7.37, 11.03, 33.94], [-5.41, 8.79, 33.95], [-8.31, 8.28, 33.91], [-5.78, 10.45, 31.45], [-8.65, 9.91, 31.45], [-6.72, 7.74, 31.45], [-3.84, 8.27, 31.45], [-6.31, 6.11, 29.07], [-7.38, 10.97, 29.01], [-5.46, 8.8, 28.95], [-8.34, 8.18, 28.95], [-5.72, 10.59, 26.64], [-8.63, 9.85, 26.68], [-6.61, 7.85, 26.03], [-3.76, 8.23, 26.54], [1.94, 9.35, 36.39], [-0.94, 8.82, 36.35], [1.0, 6.62, 36.36], [-7.71, 12.63, 36.61], [1.32, 4.98, 33.93], [0.35, 9.93, 33.94], [2.32, 7.7, 33.95], [-0.58, 7.19, 33.91], [1.95, 9.35, 31.45], [-0.92, 8.82, 31.45], [1.01, 6.64, 31.45], [-7.7, 12.64, 31.45], [1.36, 5.0, 29.08], [0.33, 9.91, 28.91], [2.26, 7.67, 28.97], [-0.63, 7.2, 28.99], [1.93, 9.27, 26.56], [-0.95, 8.83, 26.45], [0.9, 6.59, 26.51], [-7.79, 12.61, 26.5], [-5.79, 2.79, 36.39], [-4.8, 13.19, 36.35], [-2.87, 10.99, 36.36], [0.01, 11.54, 36.61], [-2.54, 9.35, 33.93], [-3.51, 14.31, 33.94], [-1.54, 12.07, 33.95], [-4.44, 11.56, 33.91], [-5.78, 2.8, 31.45], [-4.78, 13.19, 31.45], [-2.85, 11.01, 31.45], [0.03, 11.55, 31.45], [-2.53, 9.4, 28.98], [-3.55, 14.26, 28.85], [-1.58, 12.11, 29.0], [-4.48, 11.57, 29.1], [-5.84, 2.95, 26.39], [-4.84, 13.23, 25.9], [-2.95, 11.26, 26.67], [0.01, 11.69, 26.62], [-9.65, 7.17, 36.39], [-0.94, 1.17, 36.35], [-6.73, 15.36, 36.36], [-7.71, 4.98, 36.61], [-6.4, 13.72, 33.93], [0.35, 2.29, 33.94], [-9.27, 5.51, 33.95], [3.28, 10.46, 33.91], [-9.64, 7.17, 31.45], [-0.92, 1.17, 31.45], [-6.72, 15.38, 31.45], [-7.7, 4.99, 31.45], [-6.37, 13.69, 28.91], [0.36, 2.22, 29.13], [-9.35, 5.48, 29.07], [3.25, 10.41, 29.03], [-9.71, 7.3, 25.72], [-0.79, 1.12, 26.56], [-6.66, 15.39, 26.62], [-7.73, 5.38, 26.78]], "largest_force_eV_per_A": 0.014}, "notes_on_the_results": {"known_limit": "Against measurements of liquid metals on crystals with a gap, this method's works of separation did worse than predicting no change. They are those of ideal, clean faces, and can be many times the measured ones, above all on diamond, SiC and nitrides. Our DFT code often warns that a k-mesh, which is shifted off Γ, lacks the crystal's symmetry. For 107 bulk crystals with that warning, the HSE06 gaps were within 0.1 eV of VASP's. Its effect on the slabs is untested. "}, "run_times": ["structure search with the learned potential PET-MAD and D3 (240 atoms): 493 s on 16 vCPUs (AMD EPYC).", "r²SCAN+rVV10 potentials and edges of a bulk crystal in our DFT code (2 atoms): 12 s on 16 vCPUs (AMD EPYC).", "HSE06 band edges of a bulk crystal in our DFT code (2 atoms): 4 s on 16 vCPUs (AMD EPYC).", "r²SCAN+rVV10 relaxation of a slab in our DFT code, 3 runs (100 to 240 atoms): 45 to 1,382 s each on 16 vCPUs (AMD EPYC, Intel Xeon).", "r²SCAN+rVV10 single point of a slab in our DFT code (240 atoms): 663 s on 60 vCPUs (Intel Xeon).", "r²SCAN+rVV10 single point of a slab in our DFT code, 2 runs (100 to 140 atoms): 222 to 284 s each on 16 vCPUs (AMD EPYC, Intel Xeon)."]}